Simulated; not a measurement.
{"formula": "Mg2Au9", "space_group": "C2/m", "property": "Bader charges", "method": {"name": "r²SCAN, with Bader's analysis of the density", "program": "our DFT code", "known_error": "In our tests on over 100 crystals, our DFT code's and VASP's mean charges of an element differed by 0.01 e in the median, and by about 0.3 e at most, in perchlorates, where our DFT code's match a calculation with all the electrons."}, "notes": ["Sites are numbered by element in the order of the structure's list, and are given only where an element's atoms differ by 0.05 e or more.", "A Bader charge is not an oxidation state: in a salt it's usually smaller, and in an alloy it also counts how the atoms share the space.", "Our own script averages the atoms' charges, and gives any maximum of the density on a bond between two like atoms of a non-metal or metalloid to those atoms.", "Electrons between the atoms, as in an electride, count as an atom's unless the density has a maximum there.", "The values leave out spin–orbit coupling."], "structure": {"cell": {"a": 14.845, "b": 4.103, "c": 6.526, "beta": 106.15}, "sites": [["Mg", "4i", 0.362, 0, 0.8151], ["Au", "2a", 0, 0, 0], ["Au", "4i", 0.0891, 0, 0.4479], ["Au", "4i", 0.1825, 0, 0.9085], ["Au", "4i", 0.2706, 0, 0.365], ["Au", "4i", 0.4539, 0, 0.2609]], "relaxed_in": "r²SCAN", "starting_structure": "a guess, made by putting other elements into another crystal's structure, and relaxing or resizing it with learned potentials"}, "values": {"mean_charges_e": {"Mg": 1.66, "Au": -0.37}, "charges_of_unlike_sites_e": {"Au1": -0.47, "Au2": -0.29, "Au3": -0.4, "Au4": -0.43, "Au5": -0.3}, "mean_basin_volumes_Å3": {"Mg": 5.5, "Au": 20.0}}, "ground_state": {"method": "r²SCAN", "program": "our DFT code", "energy_above_hull_meV_per_atom": 0, "magnetic_order": "none"}, "run_times": {"this_property": ["Our DFT code, r²SCAN single point with Bader charges (11 atoms, 450 k-points): 18 s on 16 vCPUs (AMD EPYC)."]}}